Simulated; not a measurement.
{"series": "The size of Cl on a site of N in crystals with a gap, at the charge +2", "what_changes": "the host", "about": "These values are gathered from the members' own records, and the series may have further members that aren't given here. A pair of members is compared in the methods that have both. The methods disagree on it if two put it in opposite orders, each by more than any stated margin, and it's otherwise too close to tell if one is within that margin. Signs are counted likewise. A percentage is null where the mean size is within the margin. Agreement between methods doesn't show that they're right.", "quantities": [{"quantity": "the relaxation volume with the Fermi level tied to the conduction band's edge, in Å³", "methods_and_checks": ["Plane-wave PAW DFT, from supercells' stresses, with each method on its own lattice. Against measurements, and as a share of their mean size, HSE06 missed the volumes of 12 dopants in Si, Ge, GaAs and diamond by 20% on average, the pressure shifts of 16 levels in Si, Ge, GaAs and InP by 19%, and the traceless dipoles of 6 defects in Si and diamond by 26%, with every clear sign right. Most of those levels' shifts are largely the band's own. No other host was checked, and so no oxide or nitride."], "members": [{"member": "wurtzite AlN", "HSE06": 25.8, "DD-r²SCAN": 25.7, "r²SCAN": 25.7}, {"member": "wurtzite GaN", "HSE06": 26.9, "DD-r²SCAN": 26.3, "r²SCAN": 26.5}], "agreement": {"margin": 0.7, "all methods": {"on_each_member's_sign": {"agree": 2, "disagree": 0}, "on_each_pair's_order": {"agree": 0, "disagree": 0, "too_close_to_tell": 1}}, "DD-r²SCAN against HSE06": {"on_each_member's_sign": {"agree": 2, "disagree": 0}, "on_each_pair's_order": {"agree": 0, "disagree": 0, "too_close_to_tell": 1}, "mean_difference": -0.35, "mean_absolute_difference_as_percent_of_the_mean_size": 1.3, "mean_absolute_difference_in_changes_between_members_as_percent_of_their_mean_size": 45.5}, "r²SCAN against HSE06": {"on_each_member's_sign": {"agree": 2, "disagree": 0}, "on_each_pair's_order": {"agree": 1, "disagree": 0}, "mean_difference": -0.25, "mean_absolute_difference_as_percent_of_the_mean_size": 0.9, "mean_absolute_difference_in_changes_between_members_as_percent_of_their_mean_size": 27.3}}}]}